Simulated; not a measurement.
{"formula": "La8Nb7O22", "space_group": "Ccc2", "property": "orbital make-up of the electronic states", "method": {"name": "r²SCAN, with Löwdin's projections of the states", "program": "our DFT code", "known_error": "In our tests on 61 crystals, our DFT code and VASP agreed within 0.05 eV on a centre and 1 point on a share nine times in ten, but another choice of orbitals often changes a share by 10 to 60% of itself, and typically moves a centre by 0.1 eV, or by 0.3 for an early metal's d and 0.7 for a metal's p."}, "notes": ["Our DFT code projects the states on free atoms' orbitals, made orthogonal by Löwdin's method, and our own script averages over energy, so counts and shares are approximate.", "A shell's centre is the mean energy of the middle 80% of its filled states, over all its element's atoms, and its marks are the means around their 10% and 90% points. Its count includes its share of the bonds, so a formally empty shell has one too.", "What a shell has below the lowest energy that is counted, as in the 2s bands of N, O and F, is left out, so its count can be short.", "Energies are from the Fermi level, and states are counted down to −12 eV. A shell may have gaps between its marks, so its centre is a mean and needn't be a level. Weight in a distant band can pull a mark far out, and the centre too.", "Densities of states are of both spins, and are converged to about 5%, except beside narrow peaks and in dips. Those at the Fermi level are averaged over about 0.1 eV, so beside a steep edge they take in its tail.", "The rest of the states lies in shells that aren't named, such as most elements' outer s, or in no orbital, as between the atoms. Most metals' empty p shells aren't projected on, so their neighbours' counts and shares take in part of that weight.", "The d shell of La is wide enough to take in part of the neighbours' states, so its weight in the filled states and at the Fermi level can be too high.", "The f shell of La is empty in the free atom, so its count is mixed in from other states, and its weight in the filled states and at the Fermi level depends much on the projection."], "structure": {"cell": {"a": 19.369, "b": 20.21, "c": 5.052}, "sites": [["La", "8d", 0.0761, 0.1874, 0], ["La", "8d", 0.0761, 0.4375, 0.0065], ["La", "8d", 0.0765, 0.0622, 0.5155], ["La", "8d", 0.0769, 0.3127, 0.5213], ["Nb", "4c", 0.25, 0.25, 0.4211], ["Nb", "8d", 0.2486, 0.0361, 0.9208], ["Nb", "8d", 0.2483, 0.3212, 0.9207], ["Nb", "8d", 0.2493, 0.3931, 0.421], ["O", "8d", 0.047, 0.0627, 0.0092], ["O", "8d", 0.0468, 0.3125, 0.0088], ["O", "8d", 0.0474, 0.1873, 0.51], ["O", "8d", 0.0472, 0.4378, 0.5097], ["O", "8d", 0.1812, 0.2493, 0.7543], ["O", "8d", 0.1812, 0.3923, 0.7552], ["O", "8d", 0.1819, 0.0348, 0.2556], ["O", "8d", 0.1821, 0.1089, 0.7526], ["O", "8d", 0.1826, 0.3218, 0.2559], ["O", "8d", 0.1836, 0.4661, 0.2506], ["O", "8d", 0.1846, 0.1779, 0.2494]], "relaxed_in": "r²SCAN", "starting_structure": "a guess, made by putting other elements into another crystal's structure, and relaxing or resizing it with learned potentials"}, "values": {"filled_shells": {"La 5d": {"electrons_per_atom": 1.2, "centre_eV": -5.47, "lower_mark_eV": -7.4, "upper_mark_eV": -2.4}, "La 4f": {"electrons_per_atom": 0.2, "centre_eV": -4.64, "lower_mark_eV": -6.4, "upper_mark_eV": -2.2}, "Nb 4d": {"electrons_per_atom": 3.3, "centre_eV": -4.53, "lower_mark_eV": -8.1, "upper_mark_eV": -1.6}, "O 2p": {"electrons_per_atom": 4.8, "centre_eV": -5.76, "lower_mark_eV": -7.7, "upper_mark_eV": -4.2}}, "states_at_the_fermi_level_per_eV_per_atom": 0.036, "mean_states_per_eV_per_atom_in_ranges_from_the_fermi_level": {"−1.5 to 0 eV": 0.05, "−0.3 to 0 eV": 0.033, "0 to 0.3 eV": 0.056, "0 to 1.5 eV": 0.24}, "shares_at_the_fermi_level_percent": {"La 5d": 74, "La 4f": 16, "O 2p": 6, "Nb 4d": 1, "the rest": 2}, "states_at_the_fermi_level_per_eV_per_atom_of_its_element": {"La 5d": 0.12, "La 4f": 0.027, "Nb 4d": 0.003, "O 2p": 0.003}}, "ground_state": {"method": "r²SCAN", "program": "our DFT code", "energy_above_hull_meV_per_atom": 1, "magnetic_order": "none"}, "notes_on_the_results": {"notes": ["Within 1.5 eV of the Fermi level the density of states, per eV and atom and averaged over about 0.1 eV, is highest (1.33) at the upper end of that range. Within 1.5 eV of the Fermi level it is lowest (0.026) at −0.65 eV."]}, "run_times": {"this_property": ["Our DFT code, r²SCAN single point with density of states (74 atoms, 63 k-points, 325-point k-mesh for the density of states): 20 min on 16 vCPUs (AMD EPYC)."]}}